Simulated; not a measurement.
{"formula": "Y6PdS4", "space_group": "Cmcm", "property": "orbital make-up of the electronic states", "method": {"name": "r²SCAN, with Löwdin's projections of the states", "program": "our DFT code", "known_error": "In our tests on 61 crystals, our DFT code and VASP agreed within 0.05 eV on a centre and 1 point on a share nine times in ten, but another choice of orbitals often changes a share by 10 to 60% of itself, and typically moves a centre by 0.1 eV, or by 0.3 for an early metal's d and 0.7 for a metal's p."}, "notes": ["Our DFT code projects the states on free atoms' orbitals, made orthogonal by Löwdin's method, and our own script averages over energy, so counts and shares are approximate.", "A shell's centre is the mean energy of the middle 80% of its filled states, over all its element's atoms, and its marks are the means around their 10% and 90% points. Its count includes its share of the bonds, so a formally empty shell has one too.", "Energies are from the Fermi level, and states are counted down to −12 eV, or −17 for Y 4d and S 3p. A shell may have gaps between its marks, so its centre is a mean and needn't be a level. Weight in a distant band can pull a mark far out, and the centre too.", "Densities of states are of both spins, and are converged to about 5%, except beside narrow peaks and in dips. Those at the Fermi level are averaged over about 0.1 eV, so beside a steep edge they take in its tail.", "The rest of the states lies in shells that aren't named, such as most elements' outer s, or in no orbital, as between the atoms. Most metals' empty p shells aren't projected on, so their neighbours' counts and shares take in part of that weight.", "The d shell of Y is wide enough to take in part of the neighbours' states, so its weight in the filled states and at the Fermi level can be too high."], "caution": "The crystal's structure or ground state is in some doubt; see the notes after the results.", "values": {"filled_shells": {"Y 4d": {"electrons_per_atom": 2.1, "centre_eV": -3.06, "lower_mark_eV": null, "upper_mark_eV": -0.3}, "Pd 4d": {"electrons_per_atom": 9.2, "centre_eV": -3.33, "lower_mark_eV": -3.7, "upper_mark_eV": -3.1}, "S 3p": {"electrons_per_atom": 4.6, "centre_eV": -5.41, "lower_mark_eV": -6.4, "upper_mark_eV": -4.5}}, "states_at_the_fermi_level_per_eV_per_atom": 0.47, "mean_states_per_eV_per_atom_in_ranges_from_the_fermi_level": {"−1.5 to 0 eV": 0.47, "−0.3 to 0 eV": 0.43, "0 to 0.3 eV": 0.54, "0 to 1.5 eV": 0.62}, "shares_at_the_fermi_level_percent": {"Y 4d": 79, "S 3p": 6, "Pd 4d": 3, "the rest": 12}, "states_at_the_fermi_level_per_eV_per_atom_of_its_element": {"Y 4d": 0.67, "Pd 4d": 0.14, "S 3p": 0.075}}, "structure": {"cell": {"a": 3.861, "b": 12.893, "c": 20.197}, "sites": [["Y", "4a", 0, 0, 0], ["Y", "4c", 0, 0.1727, 0.25], ["Y", "8f", 0, 0.2733, 0.5859], ["Y", "8f", 0, 0.4454, 0.1644], ["Pd", "4c", 0, 0.8357, 0.25], ["S", "8f", 0, 0.0874, 0.1235], ["S", "8f", 0, 0.3608, 0.0391]], "relaxed_in": "r²SCAN", "starting_structure": "a guess, made by putting other elements into another crystal's structure, and relaxing or resizing it with learned potentials"}, "ground_state": {"method": "r²SCAN", "program": "our DFT code", "energy_above_hull_meV_per_atom": 0, "magnetic_order": "ferromagnetic", "kind_of_order_is_decided_in_this_method": false}, "notes_on_the_results": {"notes": ["Part of Y 4d lies far down, among the s bands, which pull its lower mark down to −9.3 eV, so that isn't given as a value.", "Within 1.5 eV of the Fermi level the density of states, per eV and atom and averaged over about 0.1 eV, is highest (0.81) at +1.30 eV. Within 1.5 eV of the Fermi level it is lowest (0.19) at the lower end of that range.", "The remaining notes are on the crystal's structure and ground state.", "The magnetic order is undecided, since a rougher run with opposed spins, which are slight within the atomic spheres, ended near or below parallel spins and wasn't followed up. DFT often gives a metal weak moments that the real one lacks, so this one's may not be real."]}, "run_times": {"this_property": ["Our DFT code, r²SCAN single point with density of states, 3 runs (22 atoms, 1,296-point k-mesh for the density of states, spin-polarised): from 4.1 min (300 k-points) to 23 min (675 k-points) on 32 vCPUs, summing to 36 min.", "Our DFT code, r²SCAN single point with density of states (22 atoms, 675 k-points, 1,296-point k-mesh for the density of states, spin-polarised): 7.8 min on 16 vCPUs (AMD EPYC).", "Our DFT code, r²SCAN single point with density of states, with its SCF unconverged (22 atoms, 675 k-points, 1,296-point k-mesh for the density of states, spin-polarised): 16 min on 16 vCPUs (AMD EPYC).", "Together these used 25 vCPU-hours."]}}